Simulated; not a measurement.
{"reaction": "TaH3Cp2 + SiH4 → TaH3(SiH3)Cp + CpH", "what": "Silylation in the gas: the SiH3 of SiH4 takes the place of Cp on Ta, and that leaves with its H.", "abbreviations": {"CpH": "cyclopentadiene, C5H6", "Cp": "cyclopentadienyl, C5H5"}, "about": "One reaction of two uncharged molecules in the gas. The first is a precursor for atomic layer or chemical vapour deposition, a fragment of one or the product of its earlier exchanges, and the other a co-reactant, etchant, by-product or radical that it may meet. Such reactions run where doses overlap, and are only analogues of those on a surface. The reaction was listed by rule, so the same pair may react faster in another way, and its molecules may never have been made. Each is taken as a monomer, though some, such as BH3 and many of Al's, dimerise. Formulas show which atoms are joined, and no multiple bonds.", "method": {"program": "PySCF 2.15.1, in Gaussian basis sets with density fitting. Elements beyond Kr have scalar-relativistic core potentials, and lighter ones no relativity.", "search": "The learned potential OrbMol-v2 searched each molecule's shapes, conformers and spins. It sought the path from random guesses with the bonds half made, and by drawing the free molecules together, and followed each saddle down on both sides. Isomers of one complex are taken to interconvert freely.", "structures": "The lowest few forms of each molecule and the lowest path's saddles were relaxed in ωB97X-D3(BJ), in def2-TZVP with def2-SVP on C and H. So were that path's intermediates, and the reactants' complex and the deepest one where the potential binds them by over 34 kJ/mol, in one whole spin. That functional also gave the harmonic vibrations (by finite differences), the dipoles, the Mayer bond orders and the Hirshfeld charges, whose free atoms are spherical, spin-restricted Hartree–Fock ones.", "energies": "Single points on those structures in def2-TZVPD, with no counterpoise correction. ωB97M-V is the main method, and each molecule has the spin that is lowest in it. Open shells are unrestricted, and so is a singlet saddle, pair's complex or molecule with a partly filled d shell, where ωB97X-D3(BJ) finds that lower. Those states were tested for stability only in that functional, from which the others start. The d⁰ molecules of Cr, Ru and Os were tested too, unless a doubt says otherwise, but are taken as open shells only where all four functionals prefer that by 8 kJ/mol or more, since exact exchange favours it. Other singlet molecules are restricted and untested. r²SCAN has no exact exchange, and usually puts barriers too low. Spin–orbit coupling is left out, but for the levels of free O, OH and halogen atoms, which are from separate first-order PBE0 runs in our DFT code.", "thermal_terms": "Ideal gases at 1 bar, of rigid rotors with unscaled harmonic vibrations, each in one conformer. The entropy of modes under about 100 cm⁻¹ is damped by Grimme's formula. All the methods share these terms.", "rates": "Transition-state theory from the free reactants over each saddle, with Eckart's tunnelling. That is in series with their meeting, as hard spheres 5 Å across, and with the products' parting, by detailed balance with such a meeting (or for a single product, with its falling apart at kT/h). They're forward rates, in the limit of high pressure, with any complex in a steady state. An error of 10 kJ/mol changes one eightfold at 300 °C. The shared entropies' error can be tenfold too, and isn't in the spread."}, "known_errors": ["Against measurements on small molecules, ωB97M-V missed three of our five marks. Its reaction enthalpies are off by 7 kJ/mol on average (8%) in 27 cases with no transition metal, which passed, and by 20 (24%) in 14 with one, which missed. Its 16 rates of abstraction are off threefold on average, which passed. Its 12 other rates are off twentyfold, and their changes between like cases by 106%, which missed. The worst are its only two of transition metals: Ti(NMe2)4 with NH3 is ten million times too slow, for no known reason, and Fe(CO)4 with H2, which changes spin, 20,000 times too fast. Its 20 activation energies are off by 7 kJ/mol (42%), which missed. In that order CCSD(T), which lacks that Ti case, is off by 6%, 16%, elevenfold, eightfold and 21%. Four more cases have no calculated rate. Nearly all the rates are of silanes and germanes, and none is of Mo, W, Ru, Rh or Ir, nor of an exchange between centres, a silylation, an addition to an oxo or a transfer of O.", "In 47 random cases with a rate, most of them small, a separate search from other random starts gave one over ten times higher in 1 (2%), by 300,000 times, and over ten times lower in 2.", "DFT refines only the potential's lowest saddle for a stage, unless that fails. "], "molecules": {"TaH3Cp2": {"spin": "singlet", "reacting_bonds": ["Ta–C 2.38 Å, order 0.42; summed over that group's 5 donor atoms, 2.00"], "charges_e": ["Ta +0.25"], "dipole_D": 2.84, "symmetry_number": 2}, "SiH4": {"spin": "singlet", "reacting_bonds": ["H–Si 1.48 Å, order 0.96"], "dipole_D": 0.0, "symmetry_number": 12}, "TaH3(SiH3)Cp": {"spin": "singlet", "reacting_bonds": ["Ta–Si 2.53 Å, order 0.98"], "charges_e": ["Ta +0.38"], "dipole_D": 4.59, "symmetry_number": 1}, "CpH": {"spin": "singlet", "reacting_bonds": ["H–C 1.11 Å, order 0.92"], "dipole_D": 0.49, "symmetry_number": 2}}, "of_which_zero_point_kJ_mol": -4.6, "reaction_entropy_at_298_K_J_mol_K": 62.2, "paths": [{"whole_spin": "singlet", "tries": 168, "path": "The lowest found. A lower one may exist.", "stages": [{"saddle_between": "the reactants' complex and the products' complex, by descents in DFT", "imaginary_mode_cm-1": "25i", "enthalpy_over_the_free_reactants_at_298_K_kJ_mol": {"ωB97M-V": 207.4, "PW6B95-D3(BJ)": 191.3, "PBE0-D3(BJ)": 176.6, "r²SCAN-D4": 182.2, "range": "30.8 kJ/mol, 16% of their mean size", "signs": "agree"}, "of_which_zero_point_kJ_mol": 10.7, "entropy_at_298_K_J_mol_K": -149.6, "parting": ["Ta–C 2.29 Å, order 0.24; summed over that group's 5 donor atoms, 2.05", "H–Si 2.74 Å, order 0.02"], "forming": ["Ta–Si 2.76 Å, order 0.48", "H–C 1.23 Å, order 0.63"], "other_bonds_between_the_two": ["Ta–H 1.92 Å, order 0.30", "H–Si 1.65 Å, order 0.50", "H–Si 1.76 Å, order 0.37"], "charge_on_the_first_reactants_atoms_e": -0.03, "structure_Å": "Ta 0.00 0.00 0.00; C -1.66 1.73 0.07; H -1.79 2.40 -0.78; C -2.33 0.50 0.29; H -3.07 0.04 -0.37; C -1.87 -0.05 1.51; H -2.18 -1.00 1.94; C -0.91 0.85 2.06; H -0.36 0.71 2.99; C -0.79 1.95 1.17; H -0.13 2.81 1.31; C -0.74 -1.43 -1.64; H -0.83 -1.11 -2.68; C -1.77 -2.31 -1.02; H -2.80 -2.42 -1.39; C -1.26 -2.82 0.11; H -1.76 -3.43 0.87; C 0.14 -2.29 0.26; H 0.84 -2.77 0.94; C 0.57 -1.91 -1.11; H 1.31 -2.49 -1.71; H 1.34 1.22 -0.18; H 1.27 -0.43 1.22; H 0.25 0.85 -1.54; Si 2.56 0.68 0.79; H 2.47 1.25 2.16; H 1.31 -0.93 -1.04; H 3.42 -0.54 0.75; H 3.39 1.67 0.02"}], "lowest_complexes_found": [{"what": "the products' complex", "enthalpy_over_the_free_reactants_at_298_K_kJ_mol": {"ωB97M-V": 67.1, "PW6B95-D3(BJ)": 54.7, "PBE0-D3(BJ)": 42.9, "r²SCAN-D4": 57.2, "range": "24.2 kJ/mol, 44% of their mean size", "signs": "agree"}, "entropy_at_298_K_J_mol_K": -150.9, "parting": ["Ta–C 2.28 Å, order 0.76; summed over that group's 5 donor atoms, 2.40", "H–Si 2.99 Å, order 0.00"], "forming": ["Ta–Si 2.70 Å, order 0.46", "H–C 1.10 Å, order 0.94"], "other_bonds_between_the_two": ["C–Si 2.78 Å, order 0.15", "H–Si 1.69 Å, order 0.45", "H–Si 1.73 Å, order 0.41"], "charge_on_the_first_reactants_atoms_e": 0.03}]}], "rates": {"°C": [100, 200, 300, 400], "log10_rate_constant_cm3_per_molecule_and_s": {"ωB97M-V": [-43.4, -36.9, -32.8, -29.9], "PW6B95-D3(BJ)": [-43.8, -35.9, -31.4, -28.6], "PBE0-D3(BJ)": [-42.3, -34.6, -30.1, -27.5], "r²SCAN-D4": [-42.8, -35.0, -30.6, -27.9], "range": [1.5, 2.3, 2.7, 2.4]}, "ωB97M-V_log10_chance_per_collision": [-34.0, -27.6, -23.5, -20.6], "ωB97M-V_limited_at_300_°C_by": "a saddle", "ωB97M-V_tunnelling_factor_at_the_highest_saddle": [1.0, 1.0, 1.0, 1.0]}, "run_times": ["search over shapes, conformers and spins, with the learned potential OrbMol-v2, 4 runs (5 to 24 atoms): 13 to 188 s each on 4 vCPUs (AMD EPYC, Intel Xeon).", "ωB97X-D3(BJ) relaxations and vibrations, and single points in four functionals, in PySCF, 2 runs (18 to 24 atoms): 1,094 to 2,384 s each on 8 vCPUs (AMD EPYC).", "ωB97X-D3(BJ) relaxations and vibrations, and single points in four functionals, in PySCF, 2 runs (5 to 11 atoms): 24 to 154 s each on 4 vCPUs (AMD EPYC).", "search for a reaction's path, with the learned potential OrbMol-v2, 2 runs (29 atoms): 1,515 to 2,351 s each on 16 vCPUs (AMD EPYC, Intel Xeon).", "ωB97X-D3(BJ) saddle search and vibrations, and single points in four functionals, in PySCF (29 atoms): 9,097 s on 16 vCPUs (Intel Xeon).", "ωB97X-D3(BJ) relaxation of a complex, its vibrations, and single points in four functionals, in PySCF (29 atoms): 2,954 s on 16 vCPUs (AMD EPYC)."]}